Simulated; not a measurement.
{"formula": "Ba3Au3Zn8", "space_group": "Immm", "property": "plasma frequency and Fermi velocity", "method": {"name": "r²SCAN", "program": "The DFT code and BoltzTraP2 26.3.1", "known_error": "In our tests on 28 metals, its plasma frequencies missed the measured ones by 13% in the median and were mostly too high, most of all in the magnets Fe and FeSn, at 1.7 and 2.6 times the measured."}, "notes": ["BoltzTraP2 interpolated the bands from 755 irreducible k-points. The sums over the Fermi surface are at 300 K, without spin–orbit coupling. The plasma frequency is Drude's, unscreened. All electrons are taken to have one mean free path λ, which isn't calculated. Correlations that make electrons heavier are left out."], "caution": "The crystal's structure or ground state is in some doubt; see the notes after the results.", "values": {"plasma_frequency_eV": 3.63, "rms_fermi_velocity_1e5_m_per_s": 5.29, "resistivity_times_mean_free_path_1e-16_ohm_m2": 22.2, "lowest_plasma_frequency_eV": 2.46, "highest_plasma_frequency_eV": 4.38, "resistivity_times_mean_free_path_along_best_axis_1e-16_ohm_m2": 16.7, "resistivity_times_mean_free_path_along_worst_axis_1e-16_ohm_m2": 36.1}, "structure": {"cell": {"a": 4.47, "b": 11.552, "c": 12.749}, "sites": [["Ba", "2a", 0, 0, 0], ["Ba", "4i", 0, 0, 0.3201], ["Au", "2d", 0.5, 0, 0.5], ["Au", "4h", 0, 0.275, 0.5], ["Zn", "8l", 0, 0.2834, 0.102], ["Zn", "8l", 0, 0.2977, 0.2992]], "relaxed_in": "r²SCAN", "starting_structure": "a guess, made by putting other elements into a known structure and scaling its cell"}, "ground_state": {"method": "r²SCAN", "program": "dft", "energy_above_hull_meV_per_atom": 77, "magnetic_order": "none"}, "notes_on_the_results": {"notes": ["The plasma frequency is 4.38 eV along c, 3.76 along a and 2.46 along b, with a root mean square of 3.63. On their own k-mesh, these sums have 0.42 states per eV and atom at the Fermi level.", "The resistivity times λ is 16.7 × 10⁻¹⁶ Ω m² along c, 21.0 along a and 36.1 along b, with a harmonic mean of 22.2.", "The remaining notes are on the crystal's structure and ground state.", "The crystal's relaxation moved far from the starting structure."]}, "run_times": {"this_property": ["r²SCAN single point with band energies, 7 runs (14 atoms, 135 k-points): from 11 s (bands at 54 k-points) to 50 s (bands at 320 k-points) on 16 vCPUs (AMD EPYC), summing to 4.2 min.", "BoltzTraP2, band interpolation and Boltzmann transport, 4 runs (14 atoms, 7 bands): from 3 s (54 irreducible k-points) to 7 s (755 irreducible k-points) on 4 vCPUs (Intel Xeon), summing to 19 s.", "Together these used 68 vCPU-minutes."]}}